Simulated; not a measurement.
{"reaction": "NiClF + HF → NiF2 + HCl", "what": "Protolysis in the gas: the F of HF takes the place of Cl on Ni, and that leaves with its H.", "about": "One reaction of two uncharged molecules in the gas. The first is a precursor for atomic layer or chemical vapour deposition, a fragment of one or the product of its earlier exchanges, and the other a co-reactant, etchant, by-product or radical that it may meet. Such reactions run where doses overlap, and are only analogues of those on a surface. The reaction was listed by rule, so the same pair may react faster in another way, and its molecules may never have been made. Each is taken as a monomer, though some, such as BH3 and many of Al's, dimerise. Formulas show which atoms are joined, and no multiple bonds.", "method": {"program": "PySCF 2.15.1, in Gaussian basis sets with density fitting. Elements beyond Kr have scalar-relativistic core potentials, and lighter ones no relativity.", "search": "The learned potential OrbMol-v2 searched each molecule's shapes, conformers and spins. It sought the path from random guesses with the bonds half made, and by drawing the free molecules together, and followed each saddle down on both sides. Isomers of one complex are taken to interconvert freely.", "structures": "The lowest few forms of each molecule and the lowest path's saddles were relaxed in ωB97X-D3(BJ), in def2-TZVP with def2-SVP on C and H. So were that path's intermediates, and the reactants' complex and the deepest one where the potential binds them by over 34 kJ/mol, in one whole spin. That functional also gave the harmonic vibrations (by finite differences), the dipoles, the Mayer bond orders and the Hirshfeld charges, whose free atoms are spherical, spin-restricted Hartree–Fock ones.", "energies": "Single points on those structures in def2-TZVPD, with no counterpoise correction. ωB97M-V is the main method, and each molecule has the spin that is lowest in it. Open shells are unrestricted, and so is a singlet saddle, pair's complex or molecule with a partly filled d shell, where ωB97X-D3(BJ) finds that lower. Those states were tested for stability only in that functional, from which the others start. The d⁰ molecules of Cr, Ru and Os were tested too, unless a doubt says otherwise, but are taken as open shells only where all four functionals prefer that by 8 kJ/mol or more, since exact exchange favours it. Other singlet molecules are restricted and untested. r²SCAN has no exact exchange, and usually puts barriers too low. Spin–orbit coupling is left out, but for the levels of free O, OH and halogen atoms, which are from separate first-order PBE0 runs in our DFT code.", "CCSD(T)": "On restricted Hartree–Fock orbitals with a frozen core, in def2-TZVPP, plus MP2's change on going to def2-QZVPP. It isn't extrapolated to a complete basis. Transition metals' outer s and p shells, and the d shells of Ga to Br and In to I, are correlated in these valence bases with no counterpoise correction, which overbinds their saddles and complexes (by up to 26 kJ/mol, or 39%, in a few tests in MP2).", "thermal_terms": "Ideal gases at 1 bar, of rigid rotors with unscaled harmonic vibrations, each in one conformer. The entropy of modes under about 100 cm⁻¹ is damped by Grimme's formula. All the methods share these terms.", "rates": "Transition-state theory from the free reactants over each saddle, with Eckart's tunnelling. That is in series with their meeting, as hard spheres 5 Å across, and with the products' parting, by detailed balance with such a meeting (or for a single product, with its falling apart at kT/h). They're forward rates, in the limit of high pressure, with any complex in a steady state. An error of 10 kJ/mol changes one eightfold at 300 °C. The shared entropies' error can be tenfold too, and isn't in the spread."}, "known_errors": ["Against measurements on small molecules, ωB97M-V missed three of our five marks. Its reaction enthalpies are off by 7 kJ/mol on average (8%) in 27 cases with no transition metal, which passed, and by 20 (24%) in 14 with one, which missed. Its 16 rates of abstraction are off threefold on average, which passed. Its 12 other rates are off twentyfold, and their changes between like cases by 106%, which missed. The worst are its only two of transition metals: Ti(NMe2)4 with NH3 is ten million times too slow, for no known reason, and Fe(CO)4 with H2, which changes spin, 20,000 times too fast. Its 20 activation energies are off by 7 kJ/mol (42%), which missed. In that order CCSD(T), which lacks that Ti case, is off by 6%, 16%, elevenfold, eightfold and 21%. Four more cases have no calculated rate. Nearly all the rates are of silanes and germanes, and none is of Mo, W, Ru, Rh or Ir, nor of an exchange between centres, a silylation, an addition to an oxo or a transfer of O.", "In 47 random cases with a rate, most of them small, a separate search from other random starts gave one over ten times higher in 1 (2%), by 300,000 times, and over ten times lower in 2.", "DFT refines only the potential's lowest saddle for a stage, unless that fails. "], "molecules": {"NiClF": {"spin": "triplet", "reacting_bonds": ["Ni–Cl 2.05 Å, order 1.16"], "charges_e": ["Ni +0.49"], "dipole_D": 0.58, "symmetry_number": 1}, "HF": {"spin": "singlet", "reacting_bonds": ["H–F 0.93 Å, order 0.97"], "dipole_D": 1.9, "symmetry_number": 1}, "NiF2": {"spin": "triplet", "reacting_bonds": ["Ni–F 1.71 Å, order 0.91"], "charges_e": ["Ni +0.57"], "dipole_D": 0.0, "symmetry_number": 2}, "HCl": {"spin": "singlet", "reacting_bonds": ["H–Cl 1.28 Å, order 0.99"], "dipole_D": 1.26, "symmetry_number": 1}}, "reaction_enthalpy_at_298_K_kJ_mol": {"ωB97M-V": 46.6, "PW6B95-D3(BJ)": 49.1, "PBE0-D3(BJ)": 51.6, "r²SCAN-D4": 49.0, "CCSD(T)": 45.9, "range": "5.7 kJ/mol, 12% of their mean size", "signs": "agree"}, "of_which_zero_point_kJ_mol": -4.4, "reaction_entropy_at_298_K_J_mol_K": -5.1, "ωB97M-V_reaction_free_energy_at_1_bar_kJ_mol": {"100 °C": 48.2, "200 °C": 48.4, "300 °C": 48.5, "400 °C": 48.5}, "paths": [{"whole_spin": "triplet", "tries": 64, "path": "The lowest found. A lower one may exist.", "stages": [{"no_barrier": "On the potential the free products can fall together into the reactants' complex with no barrier. ωB97X-D3(BJ) single points at 20 places on that approach, from +0 to -99 kJ/mol over those molecules in their lowest spins, show none over 4 kJ/mol, though one between two of them wouldn't show, and that functional and basis tend to bind more than ωB97M-V does."}], "lowest_complexes_found": [{"what": "the reactants' complex", "enthalpy_over_the_free_reactants_at_298_K_kJ_mol": {"ωB97M-V": -55.2, "PW6B95-D3(BJ)": -52.5, "PBE0-D3(BJ)": -52.4, "r²SCAN-D4": -56.4, "range": "4.0 kJ/mol, 7% of their mean size", "signs": "agree"}, "entropy_at_298_K_J_mol_K": -116.3, "parting": ["Ni–Cl 2.08 Å, order 1.12", "H–F 0.98 Å, order 0.80"], "forming": ["Ni–F 2.13 Å, order 0.29", "H–Cl 4.05 Å, order 0.00"], "other_bonds_between_the_two": ["F–H 1.57 Å, order 0.14"], "charge_on_the_first_reactants_atoms_e": -0.05, "spin_on_them": 1.96}]}], "rates": {"no_saddle": "The methods enter only by the reaction's free energy, so their agreement says nothing of the rate's error.", "°C": [100, 200, 300, 400], "log10_rate_constant_cm3_per_molecule_and_s": {"ωB97M-V": [-16.1, -14.7, -13.7, -13.0], "PW6B95-D3(BJ)": [-16.5, -14.9, -13.9, -13.2], "PBE0-D3(BJ)": [-16.8, -15.2, -14.2, -13.4], "r²SCAN-D4": [-16.5, -14.9, -13.9, -13.2], "CCSD(T)": [-16.0, -14.6, -13.6, -13.0], "range": [0.8, 0.6, 0.6, 0.4]}, "ωB97M-V_log10_chance_per_collision": [-6.8, -5.4, -4.5, -3.9], "ωB97M-V_limited_at_300_°C_by": "the products' parting, so this is only a ceiling, and the need to line up can make the real rate far lower"}, "run_times": ["search over shapes, conformers and spins, with the learned potential OrbMol-v2, 4 runs (2 to 3 atoms): 10 to 12 s each on 4 vCPUs (AMD EPYC, Intel Xeon).", "ωB97X-D3(BJ) relaxations and vibrations, and single points in four functionals, in PySCF, 2 runs (3 atoms): 417 to 488 s each on 16 vCPUs (AMD EPYC, Intel Xeon).", "ωB97X-D3(BJ) relaxations and vibrations, and single points in four functionals, in PySCF, 2 runs (2 atoms): 8 to 10 s each on 4 vCPUs (AMD EPYC).", "search for a reaction's path, with the learned potential OrbMol-v2 (5 atoms): 83 s on 16 vCPUs (AMD EPYC).", "ωB97X-D3(BJ) single points along a path, in PySCF (5 atoms): 1,159 s on 8 vCPUs (AMD EPYC).", "ωB97X-D3(BJ) relaxation of a complex, its vibrations, and single points in four functionals, in PySCF (5 atoms): 316 s on 8 vCPUs (AMD EPYC).", "CCSD(T) in a triple-zeta basis, and MP2 in that and a quadruple-zeta one, in PySCF (3 atoms): 497 s on 8 vCPUs (AMD EPYC).", "CCSD(T) in a triple-zeta basis, and MP2 in that and a quadruple-zeta one, in PySCF, 3 runs (2 to 3 atoms): 4 to 452 s each on 4 vCPUs (AMD EPYC, Intel Xeon)."]}